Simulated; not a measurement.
{"formula": "RbSbS6", "space_group": "P2_1/c", "property": "Bader charges", "method": {"name": "r²SCAN+rVV10, with Bader's analysis of the density", "program": "our DFT code", "known_error": "In our tests on over 100 crystals, our DFT code's and VASP's mean charges of an element differed by 0.01 e in the median, and by about 0.3 e at most, in perchlorates, where our DFT code's match a calculation with all the electrons."}, "notes": ["Sites are numbered by element in the order of the structure's list, and are given only where an element's atoms differ by 0.05 e or more.", "A Bader charge is not an oxidation state: in a salt it's usually smaller, and in an alloy it also counts how the atoms share the space.", "Our own script averages the atoms' charges, and gives any maximum of the density on a bond between two like atoms of a non-metal or metalloid to those atoms.", "The values leave out spin–orbit coupling.", "The remaining notes are on the crystal's structure and ground state.", "The gap in r²SCAN+rVV10 is typically 20 to 30% too narrow, by our tests."], "values": {"mean_charges_e": {"Rb": 0.86, "Sb": 1.23, "S": -0.35}, "charges_of_unlike_sites_e": {"S1": -0.09, "S2": -0.46, "S3": -0.05, "S4": -0.08, "S5": -0.5, "S6": -0.91}, "mean_basin_volumes_Å3": {"Rb": 29.5, "Sb": 25.0, "S": 27.5}}, "structure": {"cell": {"a": 5.798, "b": 14.263, "c": 11.19, "beta": 108.43}, "sites": [["Rb", "4e", 0.2111, 0.083, 0.3085], ["Sb", "4e", 0.4214, 0.0962, 0.8815], ["S", "4e", 0.0989, 0.1885, 0.5623], ["S", "4e", 0.1446, 0.6127, 0.6222], ["S", "4e", 0.2123, 0.7261, 0.7429], ["S", "4e", 0.2473, 0.68, 0.9233], ["S", "4e", 0.2579, 0.0619, 0.6278], ["S", "4e", 0.3916, 0.5719, 0.3725]], "relaxed_in": "r²SCAN+rVV10", "starting_structure": "a guess, made by putting other elements into another crystal's structure, and relaxing or resizing it with learned potentials"}, "ground_state": {"method": "r²SCAN+rVV10", "program": "our DFT code", "energy_above_hull_meV_per_atom": 5, "magnetic_order": "none"}, "run_times": {"this_property": ["Our DFT code, r²SCAN+rVV10 single point with Bader charges (32 atoms, 48 k-points): 34 s on 16 vCPUs (Intel Xeon)."]}}